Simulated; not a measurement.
{"material": "Pm-3m YPt₃(100) on Cmc2₁ SrBi₂Ta₂O₉(100)", "family": "metals on semiconductors and insulators", "design": {"substrate": "SrBi2Ta2O9", "film": "YPt3", "fit": 1}, "method": "One abrupt interface between two stoichiometric slabs in vacuum, at 0 K, with the film strained to the substrate. Indices are on the axes of each space group's standard setting. Each crystal was relaxed beforehand in r²SCAN+rVV10 in VASP. The learned potential PET-MAD ranked its faces and endings, and with D3 chose the arrangement, and but for magnetic metals and some other magnets set the film's thinning and inner displacements and each slab's far face, which DFT holds as they are. r²SCAN+rVV10 in our DFT code (PAW, 480 eV, dipole correction) relaxed up to 6 Å on each side of the interface, and the same atoms of each slab alone, for up to three pairs of endings. The values are those of the pair with the highest work of separation less the cost of its two cuts, which is the potential's less what the bare slabs gain in DFT. Band edges are those of the unstrained bulk crystals in HSE06, plus any spin–orbit shift from r²SCAN in VASP, lined up by the atoms' potentials in each slab's middle, and followed to the interface along any field there.", "check_against_measurements": {"summary": "The barriers were compared with published measurements on 249 pairs, whatever face was measured and with a pair's two barriers related by its measured gap, and were 0.45 eV off for electrons and 0.53 for holes (root mean square), with the largest misses on wide gaps. Their differences between two substrates under one metal beat predicting none, though for electrons only narrowly without the gaps of over 5 eV, but those between two metals on one substrate didn't: they were 0.44 eV off against 0.38, though 70% of those measured at 0.2 eV or more had the right sign. The works were compared with those of 62 pairs, mostly from liquid drops on ceramics or glass and then raised by 28% (the median by which the solid metals' calculated surface energies exceed their liquids' measured surface tensions), and were 0.76 J/m² too high on average, most of all on nitrides, SiC and diamond, and their differences were worse than predicting none (1.04 against 0.54 J/m²). The dipole is unchecked. Where two metals' barriers were calculated to differ by 0.65 eV or more, the measured difference was typically a third of that, so a ranking of metals is the calculation's, and may not hold in real contacts. The 25 electron barriers that were calculated at 0.6 eV or less, with 1.5 eV or more for holes, were 0.5 eV too low on average. About a fifth of the library was added after this comparison: most of its magnets, ordered alloys and semimetals, every crystal of over 24 atoms, and those with Pr, Nd or a noble gas. Eleven electron barriers with those metals, seven of them Cr's, were then 0.77 eV off, or 0.43 without Cr on BN, which was 2.2 eV too low. Three more were stopped unfinished.", "properties": {"electron barrier": {"bar": "missed, with an error in a change of substrate of 0.63 eV, against a bar of 0.40 and 1.31 for predicting no change", "least_change_taken_as_resolved": "0.65 eV"}, "hole barrier": {"bar": "missed, with an error in a change of substrate of 0.80 eV, against a bar of 0.40 and 1.71 for predicting no change", "least_change_taken_as_resolved": "0.8 eV"}}, "failed": {"a barrier's change between two metals on one substrate": "an error of 0.44 eV, against a bar of 0.40 and 0.38 for predicting no change", "work of separation": "an error in a change of 1.04 J/m², against a bar of 0.45 and 0.54 for predicting no change"}}, "known_limit": "Against measurements of liquid metals on crystals with a gap, this method's works of separation did worse than predicting no change. They are those of ideal, clean faces, and can be many times the measured ones, above all on diamond, SiC and nitrides. Our DFT code often warns that a k-mesh, which is shifted off Γ, lacks the crystal's symmetry. For 107 bulk crystals with that warning, the HSE06 gaps were within 0.1 eV of VASP's. Its effect on the slabs is untested.", "warnings": ["Only those faces of SrBi₂Ta₂O₉ that have small cells were tried, so it may have one of lower energy.", "Nothing tests how far the two crystals would react in time, or whether this interface could be grown. Other faces, endings or oxygen contents can give very different values."], "caution": "Some of these results are doubtful; see the notes after them.", "substrate": {"formula": "SrBi2Ta2O9", "space_group": "Cmc2_1", "lattice_lengths_A": [24.755, 5.533, 5.518], "face": "(100)", "cells_in_the_ending": 1, "outer_planes_before_relaxing": "O₂, Bi₂ at 1.3 Å, O₂ at 2.3 Å (the cut goes through a plane of O₄, and leaves it partly filled, with O₂)", "on_the_relaxed_bare_face": "each element's outermost atom lies at a depth of 0.0 Å for O, 1.1 Å for Bi, 4.2 Å for Ta and 6.3 Å for Sr", "hse06_gap_eV": 3.74, "r2scan_rvv10_gap_without_spin_orbit_coupling_eV": 2.9, "spin_orbit_coupling_included": true, "bare_ionisation_energy_eV": 8.59, "bare_electron_affinity_eV": 4.86}, "film": {"formula": "YPt3", "space_group": "Pm-3m", "lattice_lengths_A": [4.088, 4.088, 4.088], "face": "(100)", "cells_in_the_ending": 1, "outer_planes_before_relaxing": "YPt, Pt₂ at 2.0 Å", "on_the_relaxed_bare_face": "each element's outermost atom lies at a depth of 0.0 Å for Y and 0.4 Å for Pt", "note": "The lattice lengths are the unstrained crystal's, and the bare levels the strained film's.", "bare_work_function_eV": 3.89}, "fit": "2 cells of YPt₃(100) on 1 of SrBi₂Ta₂O₉(100), with [01-1] along [001], in 30.5 Å² and 80 atoms; the film is strained by −4.3% and −4.6% in the plane and +4.4% along its normal", "values": {"electron_barrier_eV": 0.83, "hole_barrier_eV": 2.91, "work_of_separation_J_per_m2": 2.52, "shortest_distance_across_A": 2.27, "interface_dipole_eV": -1.8}, "standard_errors": {}, "definitions": {"electron_barrier_eV": "The substrate's conduction edge less the Fermi level.", "hole_barrier_eV": "The Fermi level less the substrate's valence edge.", "work_of_separation_J_per_m2": "The energy to part the interface into two relaxed slabs, with the film still strained.", "shortest_distance_across_A": "The shortest distance between an atom of the substrate and one of the film.", "interface_dipole_eV": "How far joining raises the film's levels against the substrate's, from where a common vacuum level puts them."}, "search": ["the learned potential PET-MAD, with D3's dispersion, relaxed 32 placings of 2 pairs of endings, and has a work of separation of 2.51 J/m² for this one", "SrBi₂Ta₂O₉ ends, before relaxing and in one cell of its face, in O₂, Bi₂ at 1.3 Å, O₂ at 2.3 Å (the cut goes through a plane of O₄, and leaves it partly filled, with O₂)", "YPt₃ ends, before relaxing and in one cell of its face, in YPt, Pt₂ at 2.0 Å"], "other_endings": ["in the same DFT with YPt₃ ending in Pt₂, YPt at 2.0 Å, which ranks 1.32 J/m² behind: electron barrier 1.35 eV, hole barrier 2.39 eV, dipole −1.11 eV and work of separation 1.18 J/m², with a bare work function of 5.10 eV for YPt₃ and Pt–O nearest across (its joined cell's furthest atom, of Bi, moved 0.78 Å)"], "bonding": "shortest distance across 2.27 Å (Y–O, the film's atom first); contacts within 1.17 times their covalent radii and 0.7 Å of both atoms' shortest: Y–O 13.1 per nm² at 2.27–2.35 Å, Pt–Bi 3.3 per nm² at 2.72 Å", "structure": {"cell_A": [[5.518, 0.0, 0.0], [0.0, 5.533, 0.0], [0.0, 0.0, 50.4]], "symbols": "O O Bi Bi O O Ta Ta O O O O Sr Sr O O O O O O Ta Ta O O Bi Bi O O O O Bi Bi O O Ta Ta O O O O Sr Sr O O O O Ta Ta O O O O Bi Bi O O Pt Pt Y Pt Pt Pt Y Pt Pt Pt Y Pt Pt Pt Y Pt Pt Pt Y Pt Pt Pt Y Pt", "substrate_atoms": 56, "positions_from_the_learned_potential_A": [[1.39, 0.34, 6.57], [4.15, 5.21, 6.57], [5.3, 0.95, 7.68], [2.54, 4.6, 7.67], [2.87, 0.78, 8.98], [0.11, 4.76, 8.98], [2.83, 1.35, 10.78], [0.07, 4.18, 10.78], [4.29, 2.71, 10.72], [1.53, 2.82, 10.73], [1.44, 0.04, 11.24], [4.2, 5.49, 11.24], [2.79, 4.14, 12.86], [0.03, 1.39, 12.86], [0.13, 3.92, 12.86], [2.89, 1.61, 12.86], [4.17, 5.45, 14.57], [1.41, 0.08, 14.57], [1.6, 2.88, 14.96], [4.36, 2.65, 14.96], [0.07, 4.16, 14.96], [2.83, 1.37, 14.96], [0.15, 4.5, 16.81], [2.91, 1.03, 16.81], [2.55, 4.32, 17.81], [5.3, 1.22, 17.81], [1.3, 2.82, 19.02], [4.06, 2.71, 19.02], [4.06, 5.48, 19.08], [1.3, 0.05, 19.08], [5.3, 3.98, 20.29], [2.55, 1.55, 20.29], [2.91, 3.8, 21.29], [0.15, 1.73, 21.29], [2.83, 4.14, 23.14], [0.07, 1.39, 23.14], [4.36, 5.42, 23.14], [1.6, 0.12, 23.14], [1.41, 2.85, 23.53], [4.17, 2.68, 23.53], [2.79, 1.37, 25.24], [0.03, 4.16, 25.24], [0.13, 1.16, 25.24], [2.89, 4.38, 25.24], [4.19, 2.72, 26.91], [1.43, 2.82, 27.01], [0.06, 1.36, 27.3], [2.84, 4.12, 27.35], [1.54, 0.06, 27.35], [4.31, 5.46, 27.24], [5.45, 1.69, 29.17], [3.07, 3.95, 29.21], [2.57, 1.04, 30.61], [5.26, 3.67, 30.06], [4.03, 2.54, 31.38], [1.21, 2.59, 31.37], [3.99, 2.36, 43.83], [1.23, 2.36, 43.83], [2.61, 3.74, 41.76], [2.61, 0.98, 41.74], [3.99, 2.36, 39.62], [1.23, 2.36, 39.62], [2.61, 3.7, 37.48], [2.61, 0.95, 37.52], [3.99, 2.38, 35.26], [1.23, 2.38, 35.26], [2.6, 3.51, 32.89], [2.62, 0.68, 33.33], [1.23, 5.13, 43.83], [3.99, 5.13, 43.83], [5.37, 0.98, 41.76], [5.37, 3.75, 41.74], [1.23, 5.13, 39.62], [3.99, 5.13, 39.62], [5.37, 1.03, 37.48], [5.36, 3.77, 37.52], [1.23, 5.15, 35.43], [3.98, 5.15, 35.43], [5.38, 1.38, 32.85], [5.35, 4.19, 33.36]], "relaxed_positions_A": [[1.39, 0.34, 6.57], [4.15, 5.21, 6.57], [5.3, 0.95, 7.68], [2.54, 4.6, 7.67], [2.87, 0.78, 8.98], [0.11, 4.76, 8.98], [2.83, 1.35, 10.78], [0.07, 4.18, 10.78], [4.29, 2.71, 10.72], [1.53, 2.82, 10.73], [1.44, 0.04, 11.24], [4.2, 5.49, 11.24], [2.79, 4.14, 12.86], [0.03, 1.39, 12.86], [0.13, 3.92, 12.86], [2.89, 1.61, 12.86], [4.17, 5.45, 14.57], [1.41, 0.08, 14.57], [1.6, 2.88, 14.96], [4.36, 2.65, 14.96], [0.07, 4.16, 14.96], [2.83, 1.37, 14.96], [0.15, 4.5, 16.81], [2.91, 1.03, 16.81], [2.55, 4.32, 17.81], [5.3, 1.22, 17.81], [1.3, 2.82, 19.02], [4.06, 2.71, 19.02], [4.06, 5.48, 19.08], [1.3, 0.05, 19.08], [5.3, 3.98, 20.29], [2.55, 1.55, 20.29], [2.91, 3.8, 21.29], [0.15, 1.73, 21.29], [2.83, 4.14, 23.14], [0.07, 1.39, 23.14], [4.36, 5.42, 23.14], [1.6, 0.12, 23.14], [1.41, 2.85, 23.53], [4.17, 2.68, 23.53], [2.79, 1.37, 25.24], [0.03, 4.16, 25.24], [0.13, 1.16, 25.24], [2.89, 4.38, 25.24], [4.19, 2.71, 26.91], [1.42, 2.82, 27.0], [0.06, 1.36, 27.3], [2.84, 4.12, 27.35], [1.55, 0.06, 27.34], [4.32, 5.44, 27.24], [5.45, 1.71, 29.17], [3.07, 3.94, 29.2], [2.57, 1.06, 30.67], [5.26, 3.66, 30.05], [4.04, 2.58, 31.41], [1.2, 2.64, 31.4], [3.99, 2.36, 43.91], [1.24, 2.36, 43.91], [2.61, 3.74, 41.85], [2.61, 0.97, 41.82], [3.99, 2.35, 39.7], [1.24, 2.35, 39.7], [2.62, 3.7, 37.54], [2.61, 0.95, 37.57], [4.0, 2.37, 35.3], [1.23, 2.37, 35.3], [2.6, 3.54, 32.95], [2.62, 0.7, 33.37], [1.24, 5.12, 43.91], [3.99, 5.12, 43.91], [5.37, 0.97, 41.85], [5.37, 3.74, 41.82], [1.24, 5.12, 39.7], [3.99, 5.12, 39.7], [5.37, 1.0, 37.55], [5.37, 3.74, 37.58], [1.24, 5.15, 35.49], [3.99, 5.15, 35.49], [5.39, 1.38, 32.87], [5.36, 4.18, 33.43]], "largest_force_eV_per_A": 0.013}, "notes_on_the_results": {"warnings": ["SrBi₂Ta₂O₉'s bare levels, and so the dipole, are those of its partly filled plane, and may be far from a real surface's. So may the line-up, where the crystals hardly bond."]}, "run_times": ["structure search with the learned potential PET-MAD and D3 (80 atoms): 273 s on 16 vCPUs (AMD EPYC).", "r²SCAN+rVV10 potentials and edges of a bulk crystal in our DFT code (28 atoms): 16 s on 16 vCPUs (AMD EPYC).", "HSE06 band edges of a bulk crystal in our DFT code (28 atoms): 33 s on 60 vCPUs (AMD EPYC).", "r²SCAN+rVV10 relaxation of a slab in our DFT code, 5 runs (24 to 80 atoms): 61 to 1,544 s each on 16 vCPUs (AMD EPYC, Intel Xeon).", "r²SCAN+rVV10 single point of a slab in our DFT code, 5 runs (24 to 80 atoms): 22 to 321 s each on 16 vCPUs (AMD EPYC, Intel Xeon)."]}